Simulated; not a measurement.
{"title": "Diffusion of Si through ordered Ti₂CN, as an interstitial", "series": ["Guests in ordered Ti₂CN, between the sites", "Si in conducting nitrides, between the sites"], "method": "Plane-wave PAW DFT in our DFT code, in a neutral periodic cell of the ideal crystal, of fixed size, at 0 K, with no zero-point energy or spin–orbit coupling. The learned potential PET-OMat-S 1.0 proposed starting structures, and gives none of the values. r²SCAN relaxed them with quicker settings: a 2×2×2 k-mesh, a smearing of 0.2 eV, coarser grids, larger cores for a host's late metals, and plane waves that fade out around 390 eV. r²SCAN's energies are single points at those structures, on a 6×6×6 mesh (interpolated from a coarser one) with that cutoff at 510 eV and a search for lower electronic and magnetic states, and are extrapolated from a smearing of 0.1 eV to none. PBEsol, RPBE and optB86b-vdW gave single points on the coarse mesh, with spin only where r²SCAN has moments and with those structures stretched to each one's own lattice, and take r²SCAN's correction for the mesh. HSE06 did likewise at r²SCAN's lattice, for r²SCAN's lowest form and highest saddle alone, though a hybrid on so coarse a mesh is unreliable in a conductor.", "search": "The potential found 9 forms and tried 40 paths between them. r²SCAN then made 11 relaxations, screened the saddles that could matter by single points, and made 3 climbing-image elastic bands, from bent starts. No saddle's vibrations were calculated. The search lets the guest push out a host atom that stays near, but adds no other defect to the ideal crystal. This is diffusion through the perfect lattice, while in a real film grain boundaries are often much faster.", "definitions": "The migration barrier is the highest saddle of the lowest path found on which the guest can travel without end, over the defect's lowest form. The highest saddle over the guest's own element is the solution energy plus the barrier. The guest comes from diamond-cubic Si. The host's formation energy takes its carbon from diamond. A relaxation volume is by how much the defect would swell the crystal at a fixed shape (which the bulk modulus also assumes), and directions are on the conventional cell's three axes.", "known_errors": "Interstitials' barriers in compounds haven't been checked against measurements. In tests, a final mesh 1.6 times as dense moved 9 barriers by 0.01 eV on average (0.4% of their size, and 0.03 eV at most), and 21 vacancies' formation energies by 0.03 eV on average (1.4% of their size, and 0.13 eV at most). Cells of twice the size moved 14 barriers by 0.09 eV on average (3.0% of their size, and 0.39 eV at most), and 12 vacancies' formation energies by 0.07 eV on average (2.3% of their size, and 0.29 eV at most). VASP in our DFT code's place moved 7 barriers by 0.01 eV on average (0.3% of their size, and 0.02 eV at most), and 4 vacancies' formation energies by 0.01 eV on average (0.3% of their size, and 0.02 eV at most). The search can miss a lower path or form. Of 53 routes that a test searched again, twice as hard and with other potentials, 4 ended with a saddle or a resting form over 0.1 eV lower, and 2 with one that much higher, by up to 23% of the barrier. ", "host": {"name": "ordered Ti₂CN", "structure": "rock salt with C and N in the γ-LiFeO₂ order, as a model of the random alloy", "space_group": "I4_1/amd (141)", "r²SCAN lattice constants, Å": [4.272, 4.272, 8.582], "r²SCAN bulk modulus, GPa": 280, "supercell": "128 sites, at least 12.08 Å from their images", "formation energy, eV per atom": {"r²SCAN": -1.54, "PBEsol": -1.47, "RPBE": -1.24, "optB86b-vdW": -1.49}, "r²SCAN mean Bader charges, e": {"Ti": 1.83, "C": -1.9, "N": -1.76}}, "values": {"migration barrier, eV": {"r²SCAN": 1.44, "PBEsol": 1.45, "RPBE": 1.42, "optB86b-vdW": 1.41, "HSE06": 1.32}, "solution energy, eV": {"r²SCAN": 7.09, "PBEsol": 6.77, "RPBE": 6.54, "optB86b-vdW": 6.85}, "highest saddle over the guest's own element, eV": {"r²SCAN": 8.53, "PBEsol": 8.22, "RPBE": 7.95, "optB86b-vdW": 8.26}, "directions": "That barrier is for travel along [1 0 0] or any equivalent.", "migration barrier in all three dimensions, eV": {"r²SCAN": 2.62, "PBEsol": 2.57, "RPBE": 2.49, "optB86b-vdW": 2.51}, "agreement": "r²SCAN, PBEsol, RPBE and optB86b-vdW put the migration barrier from 1.41 to 1.45 eV, a spread of 3% of r²SCAN's value."}, "rates": {"about": "Each is log₁₀ of a rate in s⁻¹, as ν exp(−E/kT) with that functional's energy. ν is 7.4 THz, the frequency in a sine-shaped well of the limiting hop's r²SCAN height, length and mass. That leaves out the entropy and the number of equivalent hops, which can add two or more decades, and an error of 0.1 eV is 0.75 decades at 400 °C.", "one interstitial's passages over the highest saddle": {"100 °C": {"r²SCAN": -6.6, "PBEsol": -6.8, "RPBE": -6.3, "optB86b-vdW": -6.2}, "400 °C": {"r²SCAN": 2.1, "PBEsol": 2.0, "RPBE": 2.3, "optB86b-vdW": 2.3}, "800 °C": {"r²SCAN": 6.1, "PBEsol": 6.0, "RPBE": 6.2, "optB86b-vdW": 6.2}}}, "the lowest form, in r²SCAN": {"form": "The guest lies off the sites, 1.83 Å from the nearest.", "guest's nearest atoms' distances, Å": {"N": [1.75, 1.75], "C": [1.81, 1.81], "Ti": [2.26, 2.26]}, "guest's Bader charge, e": 2.81, "guest's Bader volume, Å³": 3.3, "guest's moment, μB": 0.0, "relaxation volume, Å³": 18.7, "atoms around the guest (x y z from it, Å)": "N 1.00 -1.02 1.01; N -1.00 -1.02 -1.01; C -1.04 1.05 1.04; C 1.04 1.05 -1.04; Ti -1.35 -1.24 1.32; Ti 1.35 -1.24 -1.32; Ti 1.27 1.40 1.29; Ti -1.27 1.40 -1.29"}, "the highest saddle, in r²SCAN": {"on a hop in which": "the guest moves 2.14 Å", "guest's nearest atoms' distances, Å": {"N": [1.69], "C": [1.77, 2.09, 2.09], "Ti": [2.1]}, "guest's Bader charge, e": 2.53, "guest's Bader volume, Å³": 4.5, "guest's moment, μB": 0.0, "relaxation volume, Å³": 19.3, "atoms around the guest (x y z from it, Å)": "N -1.59 0.00 0.57; C 0.63 0.00 -1.66; C 0.67 1.87 0.64; C 0.67 -1.87 0.64; Ti 1.52 0.00 1.44; Ti -1.61 0.00 -1.74; Ti 0.68 2.16 -1.53; Ti 0.68 -2.16 -1.53; Ti -1.50 2.20 0.67; Ti -1.50 -2.20 0.67; N -1.48 2.14 -1.55; N -1.48 -2.14 -1.55; N 0.58 0.00 3.06; N 3.14 0.00 0.54; Ti -1.49 0.00 2.88; Ti 2.86 0.00 -1.56"}, "path": {"about": "Energies here are r²SCAN's with the quicker settings, over form A, which is the lowest with the final ones. These hops can be repeated without end, and each round advances the guest by 2.14 Å along [1 0 0] on average.", "forms": {"A": {"energy, eV": 0.0, "form": "The guest lies off the sites, 1.83 Å from the nearest."}}, "hops": [{"from": "A", "to": "A", "in which": "the guest moves 2.14 Å", "top, eV": 1.49}]}, "run_times": ["r²SCAN relaxation of the perfect supercell, in our DFT code (128 atoms): 63 s on 16 vCPUs (AMD EPYC).", "r²SCAN single points at the full cutoff, on the fine mesh with a search for lower electronic states, and on the coarse mesh, in our DFT code, 2 runs (128 to 129 atoms): 809 to 909 s each on 16 vCPUs (AMD EPYC).", "single points in PBEsol, RPBE, optB86b-vdW, in our DFT code, 2 runs (128 to 129 atoms): 143 to 367 s each on 8 vCPUs (AMD EPYC).", "relaxations of a reference crystal or molecule in each functional, in our DFT code, 10 runs (2 to 8 atoms): 5 to 119 s each on 8 vCPUs (AMD EPYC).", "a search for forms and paths with the learned potential PET-OMat-S 1.0, which only proposes structures (129 atoms): 432 s on 8 vCPUs (AMD EPYC).", "a stretch of the search for the lowest path, which is many r²SCAN relaxations and elastic bands, in our DFT code (129 atoms): 2,164 s on 16 vCPUs (AMD EPYC).", "r²SCAN single points at the full cutoff, on the fine mesh with a search for lower electronic states, and on the coarse mesh, in our DFT code, 2 runs (129 atoms): 817 to 1,039 s each on 32 vCPUs (Intel Xeon).", "single points in HSE06, in our DFT code (129 atoms): 47 s on one H200."]}